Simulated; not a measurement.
{"material": "Cmcm Zr₃AlN(001) on Cmc2₁ Rb₂S₃(110)", "family": "metals on semiconductors and insulators", "design": {"substrate": "Rb2S3", "film": "Zr3AlN", "fit": 1}, "method": "Our DFT code. r²SCAN+rVV10 with PAW at 480 eV and a dipole correction, on two stoichiometric slabs that meet at one interface, in vacuum. A metal's slab is about 12 Å thick, and another's about 18 to 22 Å, or less in the densest crystals. The learned potential PET-MAD, with D3, thins the strained film, relaxes each slab's far face, and searches the placings of a few stored endings. It moves a magnetic metal, and some other magnets, only as a whole, and those thin as a usual metal does. For up to three pairs of endings, DFT then relaxes up to 6 Å on each side of the interface, with the rest of the film rigid, and the same atoms of each slab alone. The values are those of the pair with the highest work of separation less the cost of its two cuts, which is the potential's less what the bare slabs gain in DFT. Band edges are the unstrained bulk crystals' in HSE06, plus spin–orbit shifts from r²SCAN in VASP where an element is as heavy as Cu (in a magnet, only with Se, Br, Te or I). They are lined up by the atoms' potentials in each slab's middle, and followed to the interface along any field there. Where a metal's carriers enter r²SCAN's own bands, they are read just behind the relaxed atoms. The crystals were relaxed once beforehand in VASP's r²SCAN+rVV10, and PET-MAD ranked their faces.", "check_against_measurements": {"summary": "The barriers were compared with published measurements on 249 pairs, whatever face was measured and with a pair's two barriers related by its measured gap, and were 0.45 eV off for electrons and 0.53 for holes (root mean square), with the largest misses on wide gaps. Their differences between two substrates under one metal beat predicting none, though for electrons only narrowly without the gaps of over 5 eV, but those between two metals on one substrate didn't: they were 0.44 eV off against 0.38, though 70% of those measured at 0.2 eV or more had the right sign. The works were compared with those of 62 pairs, mostly from liquid drops on ceramics or glass and then raised by 28% (the median by which the solid metals' calculated surface energies exceed their liquids' measured surface tensions), and were 0.76 J/m² too high on average, most of all on nitrides, SiC and diamond, and their differences were worse than predicting none (1.04 against 0.54 J/m²). The dipole is unchecked. Where two metals' barriers were calculated to differ by 0.65 eV or more, the measured difference was typically a third of that, so a ranking of metals is the calculation's, and may not hold in real contacts. The 25 electron barriers that were calculated at 0.6 eV or less, with 1.5 eV or more for holes, were 0.5 eV too low on average. About a fifth of the library was added after this comparison: most of its magnets, ordered alloys and semimetals, every crystal of over 24 atoms, and those with Pr, Nd or a noble gas. Eleven electron barriers with those metals, seven of them Cr's, were then 0.77 eV off, or 0.43 without Cr on BN, which was 2.2 eV too low. Three more were stopped unfinished.", "properties": {"electron barrier": {"bar": "missed, with an error in a change of substrate of 0.63 eV, against a bar of 0.40 and 1.31 for predicting no change", "least_change_taken_as_resolved": "0.65 eV"}, "hole barrier": {"bar": "missed, with an error in a change of substrate of 0.80 eV, against a bar of 0.40 and 1.71 for predicting no change", "least_change_taken_as_resolved": "0.8 eV"}}, "failed": {"a barrier's change between two metals on one substrate": "an error of 0.44 eV, against a bar of 0.40 and 0.38 for predicting no change", "work of separation": "an error in a change of 1.04 J/m², against a bar of 0.45 and 0.54 for predicting no change"}}, "known_limit": "Against measurements of liquid metals on crystals with a gap, this method's works of separation did worse than predicting no change. They are those of ideal, clean faces, and can be many times the measured ones, above all on diamond, SiC and nitrides.", "no_result": "In the learned potential PET-MAD the two crystals' atoms mix at once, so the search found no abrupt interface.", "run_times": ["HSE06 band edges of a bulk crystal in our DFT code (10 atoms): 13 s on 16 vCPUs (AMD EPYC).", "r²SCAN+rVV10 potentials and edges of a bulk crystal in our DFT code (10 atoms): 9 s on 16 vCPUs (AMD EPYC)."]}